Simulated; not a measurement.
{"subject": "Diffusion of the N vacancy along the Σ13 (31-40) twin boundary of TaN (WC type)", "series": ["Vacancies, alone or with a guest, diffusing along the Σ13 (31-40) twin boundary of TaN (WC type), in which the moving element changes", "Diffusion of the N vacancy along grain boundaries of TaN (WC type), in which the boundary changes"], "method": "Plane-wave PAW r²SCAN, at a cutoff of 510 eV, with no spin–orbit coupling, zero-point energy, tunnelling or entropy. The periodic cell has 216 sites and one defect, 8.7 Å from its images. Its size is fixed, as are the atoms at its second boundary, 13.0 Å away. The perfect crystal's cell has 128 sites, and meshes that are about as dense. A learned potential proposed the defect's forms and the hops between them, some of several atoms at once, within about 4.5 Å of the boundary. An optimiser of ours then relaxed on r²SCAN's forces the forms that might be lowest, and the forms and saddles of the lowest routes, aiming at 0.03 eV/Å, on 4 k-points and with a Gaussian smearing of 0.25 eV. Those runs had no spin. Hops in which atoms pass from site to site in a ring round the cell were left out. Each relaxed hop was traced from end to end, in steps that move no atom by more than about 1 Å, so a short one may have no points but its ends and its top. No frequencies were calculated. Each energy is a single point on 22 k-points, with a search for lower electronic states, extrapolated from a smearing of 0.15 eV. There the program solves a few k-points and interpolates to the rest, and the search's trials take a coarser mesh. The other methods are such single points on r²SCAN's deciding structures, on 22 k-points, scaled to their own volume of TaN: PBEsol (480 eV, lengths × 0.9954) and RPBE (480 eV, lengths × 1.0098). Lengths, charges and moments are r²SCAN's. A route is a chain of hops that carries the defect on without end, at least partly along the named direction, and its migration barrier is its highest point over that defect's lowest form. Of the host's atoms only N was sent from site to site, so forms and routes with antisites weren't sought, though any that turned up count. They could raise or lower the barrier. The clean boundary has the crystal's composition, and a strongly bound defect may mean that a real one doesn't. Each migration barrier counts from the lowest state in its own cell, so where the boundary binds the mover it can have a higher one than the crystal and still carry more.", "known_errors": "In random cases without a gap, a second search, twice as hard and on another potential, changed the easiest direction's value by 0.03 eV on average (2% of the mean value), and by over 0.1 eV in 4 of 32, and the other direction's by 0.02 eV on average (1% of the mean value), and by over 0.1 eV in 3 of 32. In tests, mostly of metals' grain boundaries, a new search in a cell of about twice the area changed the easiest direction's value by 0.15 eV on average (8% of the mean value), and by over 0.1 eV in 7 of 12, and the other direction's by 0.13 eV on average (6% of the mean value), and by over 0.1 eV in 3 of 11. One ordered boundary or interface at 0 K isn't a real one, which is more disordered and has many routes.", "lab_check": "Too few measurements could be compared to pass or fail our migration barriers in conducting compounds. The mean error of r²SCAN was 1.56 eV for 3 loosely measured activation energies of guests in films of TiN (205% of their size, with all of ours too high). Such measurements disagree widely, and a film may have open gaps between its grains.", "clean_boundary": {"method": "r²SCAN", "crystal": "WC type", "sigma": 13, "disorientation_deg": 27.8, "energy_J_m2": 2.089, "excess_volume_A": 0.3, "work_of_separation_J_m2": 4.46, "roomiest_hole_radius_A": 2.16, "roomiest_hole_radius_in_the_bulk_A": 1.84, "repeat_in_coincidence_cells": 1, "found_by": "A search of 6,827 trials on interatomic potentials, ranked by the learned PET-MAD, varied the grains' slide, the boundary's number of atoms and its repeat, at the crystal's composition. r²SCAN relaxed the lowest candidates, and this is the lowest of those that ended soundly, or the simplest that ties with it."}, "in_the_perfect_crystal": [{"defect": "the N vacancy", "searched": {"PET-MAD": {"starts": 5, "forms": 2, "paths": 7}, "r²SCAN": {"forms": 2, "paths": 1}}, "forms": [{"form": "A", "emptiest_N_site_before_it_was_emptied": {"neighbours_A": {"Ta": [2.23, 2.23, 2.23, 2.23, 2.23, 2.23]}, "next_atom_beyond_those_A": 2.88, "Voronoi_volume_A3": 10.8}, "nearest_atom_to_that_site_now_A": 2.24, "over_the_lowest_form_eV": {"r²SCAN": 0.0}}, {"form": "B", "emptiest_N_site_before_it_was_emptied": {"neighbours_A": {"Ta": [2.23, 2.23, 2.23, 2.23, 2.23, 2.23]}, "next_atom_beyond_those_A": 2.88, "Voronoi_volume_A3": 10.8}, "nearest_atom_to_that_site_now_A": 2.21, "host_atoms_well_off_their_sites": 1, "over_the_lowest_form_eV": {"r²SCAN": 6.83}}], "main_hops": [{"hop": 1, "between_forms": ["A", "A"], "atoms_that_move_A": [["N", 2.92]], "N_at_the_top": {"neighbours_A": {"Ta": [2.04, 2.04, 2.23, 2.24, 2.45, 2.45], "N": [2.24]}, "next_atom_beyond_those_A": 3.07, "Voronoi_volume_A3": 11.2, "Bader_charge_e": -1.74}, "top_over_its_two_ends_eV": {"r²SCAN": [4.31, 4.31]}, "top_over_the_lowest_form_eV": {"r²SCAN": 4.31}}], "lowest_route_in_any_direction": {"hops_in_a_repeat": 1, "repeat_A": 2.94, "highest_hop": 1, "migration_barrier_eV": {"r²SCAN": 4.31, "PBEsol": 3.9, "RPBE": 3.77}}}], "at_the_boundary": [{"defect": "the N vacancy", "searched": {"PET-MAD": {"starts": 45, "forms": 26, "paths": 291}, "r²SCAN": {"forms": 11, "paths": 7, "further_tops_looked_at": 3}}, "forms": [{"form": "A", "emptiest_N_site_before_it_was_emptied": {"height_A": 0.44, "neighbours_A": {"Ta": [2.03, 2.1, 2.1, 2.11, 2.11]}, "next_atom_beyond_those_A": 2.59, "Voronoi_volume_A3": 9.6}, "nearest_atom_to_that_site_now_A": 1.92, "over_the_lowest_form_eV": {"r²SCAN": 0.0}}, {"form": "B", "emptiest_N_site_before_it_was_emptied": {"height_A": 1.76, "neighbours_A": {"Ta": [2.13, 2.13, 2.18, 2.18, 2.4]}, "next_atom_beyond_those_A": 2.67, "Voronoi_volume_A3": 11.2}, "nearest_atom_to_that_site_now_A": 2.16, "over_the_lowest_form_eV": {"r²SCAN": 0.61}}, {"form": "C", "emptiest_N_site_before_it_was_emptied": {"height_A": 0.29, "neighbours_A": {"Ta": [2.05, 2.16, 2.16, 2.16]}, "next_atom_beyond_those_A": 2.48, "Voronoi_volume_A3": 12.2}, "nearest_atom_to_that_site_now_A": 2.12, "over_the_lowest_form_eV": {"r²SCAN": 1.03}}, {"form": "D", "emptiest_N_site_before_it_was_emptied": {"height_A": 1.41, "neighbours_A": {"Ta": [2.0, 2.13, 2.13, 2.13, 2.13]}, "next_atom_beyond_those_A": 2.71, "Voronoi_volume_A3": 10.6}, "nearest_atom_to_that_site_now_A": 1.94, "over_the_lowest_form_eV": {"r²SCAN": 1.18}}, {"form": "E", "emptiest_N_site_before_it_was_emptied": {"height_A": 3.76, "neighbours_A": {"Ta": [2.05, 2.14, 2.14, 2.15, 2.15]}, "next_atom_beyond_those_A": 2.8, "Voronoi_volume_A3": 10.9}, "nearest_atom_to_that_site_now_A": 2.08, "over_the_lowest_form_eV": {"r²SCAN": 1.68}}, {"form": "F", "emptiest_N_site_before_it_was_emptied": {"height_A": 2.94, "neighbours_A": {"Ta": [2.2, 2.2, 2.23, 2.23, 2.26, 2.26]}, "next_atom_beyond_those_A": 2.65, "Voronoi_volume_A3": 10.7}, "nearest_atom_to_that_site_now_A": 2.19, "over_the_lowest_form_eV": {"r²SCAN": 1.7}}, {"form": "G", "emptiest_N_site_before_it_was_emptied": {"height_A": 2.16, "neighbours_A": {"Ta": [2.22, 2.22, 2.23, 2.23, 2.32, 2.32]}, "next_atom_beyond_those_A": 2.63, "Voronoi_volume_A3": 10.7}, "nearest_atom_to_that_site_now_A": 2.24, "over_the_lowest_form_eV": {"r²SCAN": 1.85}}, {"form": "H", "emptiest_N_site_before_it_was_emptied": {"height_A": 2.34, "neighbours_A": {"Ta": [2.19, 2.19, 2.24, 2.24, 2.26, 2.26]}, "next_atom_beyond_those_A": 2.84, "Voronoi_volume_A3": 10.8}, "nearest_atom_to_that_site_now_A": 2.18, "over_the_lowest_form_eV": {"r²SCAN": 2.02}}, {"form": "I", "emptiest_N_site_before_it_was_emptied": {"height_A": 0.29, "neighbours_A": {"Ta": [2.05, 2.16, 2.16, 2.16]}, "next_atom_beyond_those_A": 2.48, "Voronoi_volume_A3": 12.2}, "nearest_atom_to_that_site_now_A": 1.98, "host_atoms_well_off_their_sites": 1, "over_the_lowest_form_eV": {"r²SCAN": 2.11}}], "main_hops": [{"hop": 1, "between_forms": ["C", "I"], "atoms_that_move_A": [["N", 2.15]], "N_at_the_top": {"height_A": 0.02, "neighbours_A": {"Ta": [2.08, 2.13]}, "next_atom_beyond_those_A": 2.44, "Voronoi_volume_A3": 14.4, "Bader_charge_e": -1.6}, "top_over_its_two_ends_eV": {"r²SCAN": [2.34, 1.26]}, "top_over_the_lowest_form_eV": {"r²SCAN": 3.38}}, {"hop": 2, "between_forms": ["D", "C"], "atoms_that_move_A": [["N", 3.57]], "N_at_the_top": {"height_A": 0.41, "neighbours_A": {"Ta": [1.91, 2.01, 2.02]}, "next_atom_beyond_those_A": 2.45, "Voronoi_volume_A3": 13.7, "Bader_charge_e": -1.69}, "top_over_its_two_ends_eV": {"r²SCAN": [3.45, 3.59]}, "top_over_the_lowest_form_eV": {"r²SCAN": 4.62}}, {"hop": 3, "between_forms": ["D", "G"], "atoms_that_move_A": [["N", 2.61]], "N_at_the_top": {"height_A": 1.22, "neighbours_A": {"Ta": [2.06, 2.06, 2.17, 2.17, 2.53, 2.53], "N": [2.32]}, "next_atom_beyond_those_A": 3.12, "Voronoi_volume_A3": 11.4, "Bader_charge_e": -1.73}, "top_over_its_two_ends_eV": {"r²SCAN": [3.82, 3.15]}, "top_over_the_lowest_form_eV": {"r²SCAN": 5.0}}, {"hop": 4, "between_forms": ["H", "C"], "atoms_that_move_A": [["N", 2.97]], "N_at_the_top": {"height_A": 0.65, "neighbours_A": {"Ta": [2.01, 2.02]}, "next_atom_beyond_those_A": 2.36, "Voronoi_volume_A3": 13.2, "Bader_charge_e": -1.6}, "top_over_its_two_ends_eV": {"r²SCAN": [2.99, 3.98]}, "top_over_the_lowest_form_eV": {"r²SCAN": 5.01}}, {"hop": 5, "between_forms": ["H", "B"], "atoms_that_move_A": [["N", 2.92]], "N_at_the_top": {"height_A": 2.54, "neighbours_A": {"Ta": [2.0, 2.0, 2.26, 2.26, 2.48, 2.48], "N": [2.25]}, "next_atom_beyond_those_A": 3.24, "Voronoi_volume_A3": 11.5, "Bader_charge_e": -1.72}, "top_over_its_two_ends_eV": {"r²SCAN": [3.06, 4.47]}, "top_over_the_lowest_form_eV": {"r²SCAN": 5.08}}], "lowest_route_along_[0001]": {"hops_in_a_repeat": 2, "repeat_A": {"[0001]": 2.88, "[5-720]": 0.0}, "highest_hop": 1, "migration_barrier_eV": {"r²SCAN": 3.38, "PBEsol": 3.18, "RPBE": 3.06}}, "lowest_route_along_[5-720]": {"hops_in_a_repeat": 6, "repeat_A": {"[0001]": 2.88, "[5-720]": 10.59}, "highest_hop": 5, "migration_barrier_eV": {"r²SCAN": 5.08, "PBEsol": 4.76, "RPBE": 4.52}}}], "result": {"in the perfect crystal": {"migration_barrier_eV": {"r²SCAN": 4.31, "PBEsol": 3.9, "RPBE": 3.77}}, "along [0001]": {"migration_barrier_eV": {"r²SCAN": 3.38, "PBEsol": 3.18, "RPBE": 3.06}}, "along [5-720]": {"migration_barrier_eV": {"r²SCAN": 5.08, "PBEsol": 4.76, "RPBE": 4.52}}, "segregation_energy_eV_negative_if_bound": {"r²SCAN": -2.57, "PBEsol": -2.5, "RPBE": -2.32}, "easiest_top_over_the_lowest_state_in_the_perfect_crystal_eV": {"r²SCAN": 0.81, "PBEsol": 0.68, "RPBE": 0.73}, "easiest_direction_less_the_perfect_crystal_eV": {"r²SCAN": -0.94, "PBEsol": -0.72, "RPBE": -0.71}, "agreement": "The methods agree on the sign. In r²SCAN, PBEsol and RPBE the migration barrier is lower along the boundary. They span 0.23 eV, or 24% of the largest.", "with_the_segregation_energy_counted": {"about": "That difference plus the segregation energy is the change in the activation energy of the flux that this defect carries, while it's dilute and in equilibrium with the perfect crystal. A strongly bound one soon fills its sites, and then gains less. Another defect may carry more.", "easiest_direction_less_the_perfect_crystal_eV": {"r²SCAN": -3.51, "PBEsol": -3.22, "RPBE": -3.04}, "agreement": "The methods agree on the sign. In r²SCAN, PBEsol and RPBE that flux has a lower activation energy along the boundary. They span 0.47 eV, or 13% of the largest."}, "log10_rates": {"about": "The common logarithm of (kT/h) exp(−E/kT), per second, with that migration barrier as E. The prefactor is assumed, and entropies and correlation are left out, so it may be off by a few powers of ten. It's for a defect that is already there.", "at_100_C": {"easiest direction": {"r²SCAN": -32.8, "PBEsol": -30.1, "RPBE": -28.4, "spread": 4.4}, "perfect crystal": {"r²SCAN": -45.3, "PBEsol": -39.8, "RPBE": -38.0, "spread": 7.3}}, "at_400_C": {"easiest direction": {"r²SCAN": -12.2, "PBEsol": -10.7, "RPBE": -9.8, "spread": 2.4}, "perfect crystal": {"r²SCAN": -19.1, "PBEsol": -16.1, "RPBE": -15.1, "spread": 4.0}}}}, "structures": {"of": "the N vacancy, at the boundary, relaxed in r²SCAN", "cell_A": [[8.6542, 0.0, 0.0], [0.0, 10.5877, 0.0], [0.0, 0.0, 25.9979]], "boundary_at_z_A": 13.0, "symbols": "Ta Ta Ta Ta Ta Ta Ta Ta Ta Ta Ta Ta Ta Ta Ta Ta Ta Ta N N N N N N N N N N N N N N N Ta Ta Ta Ta Ta Ta Ta Ta Ta Ta Ta Ta Ta Ta Ta Ta Ta Ta Ta Ta Ta Ta Ta Ta Ta Ta Ta Ta Ta Ta Ta Ta Ta Ta Ta Ta Ta Ta Ta Ta Ta Ta Ta Ta Ta Ta Ta Ta Ta Ta Ta Ta Ta Ta Ta Ta Ta Ta Ta Ta Ta Ta Ta Ta Ta Ta Ta Ta Ta Ta Ta Ta Ta Ta Ta Ta Ta Ta Ta Ta Ta Ta Ta Ta Ta Ta Ta Ta Ta Ta N N N N N N N N N N N N N N N N N N N N N N N N N N N N N N N N N N N N N N N N N N N N N N N N N N N N N N N N N N N N N N N N N N N N N N N N N N N N N N N N N N N N N N N N N N N N", "lowest_form_A": [[2.16, 8.17, 0.4], [2.16, 5.35, 1.26], [0.72, 2.62, 1.75], [0.72, 2.69, 24.22], [0.72, 5.56, 24.72], [2.16, 0.36, 25.87], [5.05, 8.17, 0.4], [5.05, 5.35, 1.26], [3.61, 2.62, 1.75], [3.61, 2.69, 24.22], [3.61, 5.56, 24.72], [5.05, 0.36, 25.87], [7.93, 8.17, 0.4], [7.93, 5.35, 1.26], [6.49, 2.62, 1.75], [6.49, 2.69, 24.22], [6.49, 5.56, 24.72], [7.93, 0.36, 25.87], [0.72, 4.06, 0.29], [0.72, 6.65, 0.44], [0.72, 0.65, 1.41], [2.16, 7.12, 24.24], [0.72, 9.45, 25.33], [3.61, 4.06, 0.29], [3.61, 6.65, 0.44], [3.61, 0.65, 1.41], [5.05, 7.12, 24.24], [3.61, 9.45, 25.33], [6.49, 4.06, 0.29], [6.49, 6.65, 0.44], [6.49, 0.65, 1.41], [7.93, 7.12, 24.24], [6.49, 9.45, 25.33], [2.16, 10.25, 2.64], [2.16, 7.41, 3.36], [2.16, 4.54, 4.08], [2.16, 1.74, 4.75], [2.16, 9.45, 5.47], [2.16, 6.6, 6.19], [2.16, 3.75, 6.91], [2.16, 0.9, 7.61], [2.16, 8.62, 8.29], [2.16, 5.8, 9.03], [2.16, 2.94, 9.76], [2.16, -0.0, 10.42], [2.16, 7.86, 11.25], [2.16, 4.94, 11.8], [0.72, 10.24, 12.87], [0.72, 2.46, 13.33], [0.7, 5.27, 14.25], [2.16, 7.99, 14.73], [0.72, 0.36, 15.62], [0.72, 3.18, 16.31], [0.72, 6.05, 17.07], [0.72, 8.86, 17.73], [0.72, 1.14, 18.45], [0.72, 3.98, 19.16], [0.72, 6.84, 19.89], [0.72, 9.68, 20.6], [0.72, 1.95, 21.27], [0.72, 4.76, 21.98], [0.72, 7.61, 22.75], [0.72, 10.57, 23.41], [5.05, 10.25, 2.64], [5.05, 7.41, 3.36], [5.05, 4.54, 4.08], [5.05, 1.74, 4.75], [5.05, 9.46, 5.47], [5.05, 6.6, 6.18], [5.05, 3.75, 6.91], [5.05, 0.9, 7.61], [5.05, 8.63, 8.29], [5.05, 5.81, 9.0], [5.05, 2.95, 9.77], [5.05, 0.01, 10.42], [5.05, 7.88, 11.24], [5.04, 5.02, 11.74], [3.61, 10.24, 12.87], [3.61, 2.46, 13.33], [3.63, 5.27, 14.25], [5.05, 7.98, 14.74], [3.6, 0.36, 15.62], [3.6, 3.18, 16.31], [3.61, 6.05, 17.07], [3.6, 8.86, 17.73], [3.61, 1.14, 18.45], [3.61, 3.98, 19.16], [3.61, 6.84, 19.89], [3.61, 9.68, 20.6], [3.61, 1.95, 21.27], [3.61, 4.76, 21.98], [3.61, 7.61, 22.75], [3.61, 10.57, 23.41], [7.93, 10.25, 2.64], [7.93, 7.41, 3.36], [7.93, 4.54, 4.08], [7.93, 1.74, 4.75], [7.93, 9.46, 5.47], [7.93, 6.6, 6.18], [7.93, 3.75, 6.91], [7.93, 0.9, 7.61], [7.93, 8.63, 8.29], [7.94, 5.81, 9.0], [7.93, 2.95, 9.76], [7.93, 0.01, 10.42], [7.93, 7.88, 11.24], [7.94, 5.02, 11.74], [6.49, 10.22, 12.88], [6.49, 2.42, 13.41], [6.49, 5.25, 14.26], [7.93, 7.98, 14.74], [6.49, 0.35, 15.63], [6.49, 3.18, 16.35], [6.49, 6.05, 17.07], [6.49, 8.85, 17.74], [6.49, 1.13, 18.46], [6.49, 3.98, 19.17], [6.49, 6.84, 19.89], [6.49, 9.68, 20.6], [6.49, 1.95, 21.27], [6.49, 4.76, 21.98], [6.49, 7.61, 22.75], [6.49, 10.57, 23.42], [0.72, 8.63, 2.16], [0.72, 5.76, 2.95], [0.72, 2.99, 3.77], [0.72, 0.1, 4.29], [0.72, 7.83, 5.01], [0.72, 4.98, 5.73], [0.72, 2.11, 6.44], [0.72, 9.86, 7.12], [0.72, 7.01, 7.83], [0.72, 4.16, 8.56], [0.72, 1.33, 9.31], [0.72, 9.0, 9.91], [0.73, 6.26, 10.69], [0.74, 3.43, 11.29], [2.16, 1.13, 12.29], [2.16, 6.49, 13.3], [2.16, 9.96, 14.4], [2.16, 2.02, 15.07], [2.16, 4.85, 15.87], [2.16, 7.61, 16.75], [2.16, 10.5, 17.27], [2.16, 2.77, 17.97], [2.16, 5.61, 18.7], [2.16, 8.48, 19.42], [2.16, 0.72, 20.1], [2.16, 3.56, 20.8], [2.16, 6.41, 21.53], [2.16, 9.24, 22.3], [2.16, 1.57, 22.9], [2.16, 4.3, 23.65], [3.61, 8.63, 2.16], [3.61, 5.76, 2.95], [3.61, 2.99, 3.77], [3.61, 0.1, 4.29], [3.61, 7.83, 5.01], [3.6, 4.98, 5.73], [3.6, 2.11, 6.44], [3.6, 9.86, 7.12], [3.6, 7.01, 7.83], [3.6, 4.16, 8.56], [3.6, 1.33, 9.31], [3.6, 9.0, 9.91], [3.6, 6.26, 10.69], [3.59, 3.43, 11.29], [5.05, 1.14, 12.32], [5.05, 6.53, 13.28], [5.08, 3.95, 13.45], [5.05, 9.96, 14.41], [5.05, 1.97, 15.16], [5.05, 4.83, 15.94], [5.05, 7.6, 16.76], [5.05, 10.5, 17.28], [5.05, 2.76, 17.99], [5.05, 5.61, 18.72], [5.05, 8.48, 19.42], [5.05, 0.72, 20.1], [5.05, 3.56, 20.8], [5.05, 6.41, 21.53], [5.05, 9.24, 22.3], [5.05, 1.57, 22.9], [5.05, 4.3, 23.65], [6.49, 8.63, 2.16], [6.49, 5.76, 2.95], [6.49, 2.99, 3.76], [6.49, 0.1, 4.29], [6.49, 7.83, 5.01], [6.49, 4.98, 5.73], [6.49, 2.11, 6.43], [6.49, 9.86, 7.12], [6.49, 7.01, 7.83], [6.49, 4.16, 8.55], [6.49, 1.33, 9.31], [6.49, 9.01, 9.91], [6.49, 6.27, 10.67], [6.49, 3.46, 11.24], [7.93, 1.14, 12.32], [7.93, 6.53, 13.28], [7.9, 3.95, 13.45], [7.94, 9.96, 14.41], [7.93, 1.97, 15.16], [7.93, 4.83, 15.94], [7.93, 7.6, 16.76], [7.94, 10.5, 17.28], [7.93, 2.76, 17.99], [7.94, 5.61, 18.72], [7.93, 8.48, 19.42], [7.93, 0.72, 20.1], [7.93, 3.56, 20.8], [7.93, 6.41, 21.53], [7.93, 9.24, 22.3], [7.93, 1.57, 22.9], [7.93, 4.3, 23.65]], "top_of_the_easiest_route_A": [[2.16, 8.17, 0.4], [2.16, 5.35, 1.26], [0.72, 2.62, 1.75], [0.72, 2.69, 24.22], [0.72, 5.56, 24.72], [2.16, 0.36, 25.87], [5.05, 8.17, 0.4], [5.05, 5.35, 1.26], [3.61, 2.62, 1.75], [3.61, 2.69, 24.22], [3.61, 5.56, 24.72], [5.05, 0.36, 25.87], [7.93, 8.17, 0.4], [7.93, 5.35, 1.26], [6.49, 2.62, 1.75], [6.49, 2.69, 24.22], [6.49, 5.56, 24.72], [7.93, 0.36, 25.87], [0.72, 4.06, 0.29], [0.72, 6.65, 0.44], [0.72, 0.65, 1.41], [2.16, 7.12, 24.24], [0.72, 9.45, 25.33], [3.61, 4.06, 0.29], [3.61, 6.65, 0.44], [3.61, 0.65, 1.41], [5.05, 7.12, 24.24], [3.61, 9.45, 25.33], [6.49, 4.06, 0.29], [6.49, 6.65, 0.44], [6.49, 0.65, 1.41], [7.93, 7.12, 24.24], [6.49, 9.45, 25.33], [2.16, 10.25, 2.63], [2.16, 7.42, 3.34], [2.16, 4.56, 4.07], [2.16, 1.75, 4.74], [2.16, 9.48, 5.46], [2.16, 6.62, 6.16], [2.16, 3.77, 6.89], [2.16, 0.93, 7.6], [2.16, 8.66, 8.25], [2.15, 5.84, 8.96], [2.16, 2.98, 9.74], [2.17, 0.02, 10.41], [2.16, 7.91, 11.16], [2.14, 5.01, 11.68], [0.75, 10.18, 12.88], [0.73, 2.4, 13.4], [0.73, 5.21, 14.29], [2.2, 7.91, 14.84], [0.73, 0.31, 15.64], [0.73, 3.14, 16.35], [0.73, 6.02, 17.09], [0.73, 8.83, 17.76], [0.73, 1.11, 18.47], [0.73, 3.96, 19.18], [0.72, 6.82, 19.91], [0.72, 9.66, 20.62], [0.72, 1.93, 21.28], [0.72, 4.75, 21.99], [0.72, 7.6, 22.75], [0.72, 10.56, 23.42], [5.05, 10.25, 2.63], [5.05, 7.42, 3.34], [5.04, 4.56, 4.07], [5.04, 1.75, 4.74], [5.04, 9.48, 5.46], [5.04, 6.62, 6.16], [5.04, 3.77, 6.89], [5.04, 0.93, 7.6], [5.04, 8.66, 8.25], [5.04, 5.84, 8.96], [5.04, 3.0, 9.76], [5.05, 0.03, 10.41], [5.01, 7.93, 11.17], [5.01, 5.07, 11.71], [3.62, 10.19, 12.89], [3.61, 2.43, 13.38], [3.6, 5.28, 14.28], [5.04, 7.94, 14.79], [3.62, 0.32, 15.64], [3.61, 3.15, 16.36], [3.61, 6.03, 17.1], [3.62, 8.83, 17.77], [3.61, 1.11, 18.47], [3.61, 3.96, 19.18], [3.61, 6.82, 19.91], [3.61, 9.66, 20.62], [3.61, 1.93, 21.28], [3.61, 4.75, 21.99], [3.61, 7.6, 22.75], [3.61, 10.56, 23.42], [7.93, 10.25, 2.63], [7.93, 7.42, 3.34], [7.93, 4.56, 4.07], [7.93, 1.75, 4.74], [7.93, 9.48, 5.46], [7.93, 6.62, 6.16], [7.93, 3.77, 6.89], [7.93, 0.93, 7.6], [7.93, 8.66, 8.26], [7.92, 5.84, 8.98], [7.92, 3.0, 9.76], [7.94, 0.04, 10.42], [7.92, 7.91, 11.18], [7.92, 5.06, 11.75], [6.5, 10.21, 12.88], [6.49, 2.42, 13.38], [6.5, 5.18, 14.32], [7.95, 7.93, 14.76], [6.5, 0.31, 15.63], [6.5, 3.14, 16.36], [6.5, 6.03, 17.09], [6.5, 8.83, 17.76], [6.5, 1.1, 18.47], [6.5, 3.96, 19.18], [6.5, 6.82, 19.9], [6.5, 9.66, 20.62], [6.49, 1.93, 21.28], [6.49, 4.75, 21.98], [6.49, 7.6, 22.75], [6.49, 10.56, 23.42], [0.72, 8.63, 2.15], [0.72, 5.77, 2.94], [0.72, 3.0, 3.76], [0.72, 0.11, 4.28], [0.72, 7.85, 4.99], [0.72, 5.0, 5.71], [0.72, 2.13, 6.42], [0.72, 9.89, 7.1], [0.71, 7.04, 7.8], [0.71, 4.19, 8.53], [0.72, 1.36, 9.3], [0.71, 9.04, 9.87], [0.72, 6.3, 10.65], [0.71, 3.46, 11.24], [2.18, 1.12, 12.33], [2.17, 3.97, 13.43], [2.18, 9.89, 14.42], [2.18, 1.94, 15.16], [2.18, 4.79, 15.95], [2.17, 7.59, 16.81], [2.17, 10.47, 17.29], [2.17, 2.73, 18.0], [2.17, 5.58, 18.73], [2.17, 8.46, 19.44], [2.17, 0.7, 20.12], [2.17, 3.55, 20.82], [2.17, 6.4, 21.54], [2.17, 9.24, 22.31], [2.17, 1.56, 22.9], [2.16, 4.3, 23.66], [3.6, 8.63, 2.15], [3.6, 5.77, 2.94], [3.6, 3.0, 3.76], [3.6, 0.11, 4.28], [3.6, 7.85, 4.99], [3.6, 5.0, 5.71], [3.6, 2.13, 6.42], [3.6, 9.89, 7.1], [3.6, 7.04, 7.79], [3.6, 4.19, 8.52], [3.6, 1.36, 9.3], [3.6, 9.04, 9.85], [3.56, 6.25, 10.58], [3.6, 3.46, 11.24], [5.05, 1.13, 12.32], [4.16, 7.3, 13.02], [5.04, 3.99, 13.43], [5.06, 9.91, 14.41], [5.04, 1.95, 15.15], [5.04, 4.8, 15.95], [5.05, 7.58, 16.81], [5.05, 10.47, 17.29], [5.05, 2.73, 18.0], [5.05, 5.58, 18.73], [5.05, 8.46, 19.44], [5.05, 0.7, 20.12], [5.05, 3.55, 20.82], [5.05, 6.4, 21.54], [5.05, 9.24, 22.31], [5.05, 1.56, 22.9], [5.05, 4.3, 23.66], [6.49, 8.63, 2.15], [6.49, 5.77, 2.94], [6.49, 3.0, 3.76], [6.49, 0.11, 4.28], [6.49, 7.85, 4.99], [6.49, 5.0, 5.71], [6.49, 2.13, 6.42], [6.49, 9.89, 7.1], [6.48, 7.04, 7.8], [6.48, 4.2, 8.53], [6.49, 1.36, 9.3], [6.5, 9.06, 9.87], [6.46, 6.32, 10.66], [6.48, 3.49, 11.25], [7.94, 1.13, 12.34], [7.91, 6.51, 13.31], [7.94, 3.92, 13.43], [7.94, 9.91, 14.42], [7.94, 1.94, 15.16], [7.95, 4.78, 15.96], [7.94, 7.57, 16.78], [7.94, 10.47, 17.29], [7.94, 2.73, 18.01], [7.94, 5.58, 18.73], [7.94, 8.46, 19.44], [7.94, 0.7, 20.12], [7.94, 3.55, 20.82], [7.94, 6.4, 21.54], [7.94, 9.24, 22.31], [7.94, 1.56, 22.9], [7.93, 4.3, 23.66]]}, "run_times": ["search for forms and paths on the learned potential PET-MAD (215 atoms): 3,151 s on 16 vCPUs (AMD EPYC).", "r²SCAN relaxations of forms, paths and saddles in the DFT code, 17 runs (215 atoms): 383 to 3,914 s each on 16 vCPUs (AMD EPYC, Intel Xeon).", "search for forms and paths on the learned potential PET-MAD, 8 runs (127 to 215 atoms): 3 to 3,243 s each on 8 vCPUs (AMD EPYC, Intel Xeon).", "r²SCAN single point, with a search for lower electronic states, in the DFT code, 15 runs (127 to 215 atoms): 55 to 124 s each on one H100.", "PBEsol stresses of the perfect crystal, for its lattice, in the DFT code (2 atoms): 7 s on 16 vCPUs (AMD EPYC).", "PBEsol single point, with a search for lower electronic states, in the DFT code, 3 runs (215 atoms): 36 to 51 s each on one H100.", "RPBE stresses of the perfect crystal, for its lattice, in the DFT code (2 atoms): 10 s on 16 vCPUs (AMD EPYC).", "RPBE single point, with a search for lower electronic states, in the DFT code, 3 runs (215 atoms): 39 to 51 s each on one H100.", "r²SCAN single point, with a search for lower electronic states, in the DFT code, in which at least one calculation stopped for want of memory: 155 s on 16 vCPUs (Intel Xeon).", "r²SCAN single point, with a search for lower electronic states, in the DFT code (216 atoms): 1,063 s on 32 vCPUs (AMD EPYC).", "PBEsol single point, with a search for lower electronic states, in the DFT code, 4 runs (127 to 216 atoms): 308 to 1,572 s each on 16 vCPUs (AMD EPYC, Intel Xeon).", "RPBE single point, with a search for lower electronic states, in the DFT code, 4 runs (127 to 216 atoms): 261 to 1,078 s each on 16 vCPUs (AMD EPYC, Intel Xeon).", "r²SCAN relaxations of forms, paths and saddles in the DFT code, 3 runs (127 atoms): 1,222 to 2,364 s each on 8 vCPUs (AMD EPYC, AMD EPYC 9755, Intel Xeon).", "r²SCAN single point, with a search for lower electronic states, in the DFT code, 3 runs (127 to 128 atoms): 468 to 684 s each on 16 vCPUs (AMD EPYC, Intel Xeon)."]}